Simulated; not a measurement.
{"title": "O dissolved in Ru₂Al₃, between its sites and at its vacancies", "series": ["Light impurities in Ru₂Al₃, at Al vacancies", "Light impurities in Ru₂Al₃, at Ru vacancies", "Light impurities in Ru₂Al₃, between the sites", "O in intermetallic compounds, at vacancies", "O in intermetallic compounds, between the sites"], "method": "Plane-wave PAW DFT in VASP 6.6.1, in a neutral periodic cell of the ideal crystal, of fixed size, with no spin–orbit coupling. The supercells have no spin, though PBEsol tested the guest's main structures for a moment. The learned potentials PET-MAD-S 1.6 and PET-OMat-S 1.0 proposed structures and shaped the optimiser's steps, and give none of the values. r²SCAN relaxed them with quicker settings: a coarse 2×2×2 k-mesh, a smearing of 0.2 eV, a cutoff of 400 eV, and softer PAW datasets, some with fewer semicore shells. Those also gave the guest's force constants, by central differences with the host held still. Its final energies are single points at 500 eV, with the recommended or harder datasets, on a 5×5×5 mesh in the coarse mesh's density (Harris's energy), extrapolated from a smearing of 0.1 eV to none. For those each structure was given any symmetry that it had within 0.1 Å, and stretched to those datasets' lattice, which was relaxed at 800 eV. r²SCAN+rVV10, PBEsol and RPBE gave single points at those structures on the coarse mesh, stretched to each one's own lattice (for r²SCAN+rVV10 only to first order, by the pressure), and take r²SCAN's correction for the mesh and its force constants. Each relaxed its own gases and elements.", "search": "Each potential relaxed the guest from starts all over the crystal and within 2.8 Å of each vacancy, and shook the lowest forms. Forms with a neighbour of another element in the vacancy, and the guest at that neighbour's site, were also sought. r²SCAN screened the unlike low ones by single points, and relaxed the likeliest. A lower form can be missed, and the guest meets no other defect or guest. Twenty random cases were searched again, harder and from another seed but with the same potentials. They gave no lower interstitial, and one trap that was 0.04 eV lower. ", "definitions": "A solution energy is that of putting one guest atom in the crystal, in the lowest form found, and is positive where that costs energy. It's static unless it has the zero-point energies, of the guest and the gas alone. At a vacancy the guest may take the empty site or lie beside it, and the removed atom joins its own pure element (face-centred cubic Al; hexagonal close-packed Ru), so those energies are lower in a crystal that is poor in that element, and the sites are not for one equilibrium. A binding energy is that gained when an interstitial guest meets a vacancy that is already there. A solubility is the guests per host atom in equilibrium with 1 bar of each named gas, for an ideal gas and guests that don't meet. Above about −2 it only says how far the guest's activity must fall for the solution to be dilute, and any compound that the guest forms with the host would cap it. Values at a temperature count the guest's own harmonic vibrations and its equivalent places, but not the host's vibrations, expansion, melting or changes of phase, which can be worth a decade or two. A relaxation volume is the defect's swelling of the crystal at a fixed shape: the rise in the cell's pressure times its volume, over the bulk modulus for an even scaling of the perfect crystal. A free crystal's can differ much where the crystal is anisotropic or its atoms shift under pressure, and a small one even in sign. The strain energy is roughly what the even swelling would release, and hasn't been taken off.", "known_errors": "We found no sound measurement for this sort of guest and host, so these values are unchecked. In tests, a still finer mesh moved solution and binding energies by up to 0.07 eV (6%) in eight cases, harder datasets at 600 eV by up to 0.04 eV (1%) in six, and a self-consistent density moved five solution energies by up to 0.03 eV (1%). Seventeen metals' vacancies were within 3% of a second program's. The fine mesh's own correction can be 0.6 eV (20 to 60%), so the other methods, which borrow it, aren't wholly independent. The cell's size wasn't tested. Relaxation volumes come from the coarse mesh, and were up to 12% off for five interstitials, and probably about 20% for copper's vacancy, though one doubtful test gave 50%.", "host": {"name": "Ru₂Al₃", "structure": "Os₂Al₃ type", "space_group": "I4/mmm (139)", "r²SCAN lattice constants, Å": [3.077, 3.077, 14.277], "r²SCAN bulk modulus, under a uniform stretch with no relaxation, GPa": 199, "supercell": "125 sites, about 13 Å or more from their images", "formation energy, eV per atom": {"r²SCAN": -0.78, "r²SCAN+rVV10": -0.76, "PBEsol": -0.67, "RPBE": -0.68}, "r²SCAN mean Bader charges, e": {"Ru": -2.85, "Al": 1.9}}, "forms": {"as an interstitial": {"solution energy, eV": {"from O₂ gas": {"static": {"r²SCAN": -1.18, "r²SCAN+rVV10": -1.26, "PBEsol": -1.24, "RPBE": -0.76}, "with zero-point energies": {"r²SCAN": -1.13, "r²SCAN+rVV10": -1.22, "PBEsol": -1.19, "RPBE": -0.72}}, "from H₂O, leaving H₂": {"static": {"r²SCAN": 1.31, "r²SCAN+rVV10": 1.22, "PBEsol": 1.4, "RPBE": 1.6}, "with zero-point energies": {"r²SCAN": 1.1, "r²SCAN+rVV10": 1.01, "PBEsol": 1.2, "RPBE": 1.4}}}, "agreement": "r²SCAN, r²SCAN+rVV10, PBEsol and RPBE put the static solution energy from O₂ gas from -1.26 to -0.76 eV, a spread of 42% of r²SCAN's value.", "log₁₀ of the solubility in this form": {"under O₂": {"100 °C": {"r²SCAN": 11.0, "r²SCAN+rVV10": 12.2, "PBEsol": 11.8, "RPBE": 5.3}, "400 °C": {"r²SCAN": 4.1, "r²SCAN+rVV10": 4.7, "PBEsol": 4.5, "RPBE": 0.9}, "800 °C": {"r²SCAN": 0.9, "r²SCAN+rVV10": 1.4, "PBEsol": 1.2, "RPBE": -1.1}}, "under H₂O and H₂": {"100 °C": {"r²SCAN": -17.3, "r²SCAN+rVV10": -16.1, "PBEsol": -18.6, "RPBE": -21.4}, "400 °C": {"r²SCAN": -10.4, "r²SCAN+rVV10": -9.8, "PBEsol": -11.2, "RPBE": -12.8}, "800 °C": {"r²SCAN": -7.1, "r²SCAN+rVV10": -6.7, "PBEsol": -7.6, "RPBE": -8.6}}}, "r²SCAN's lowest form": {"form": "The guest lies 1.41 Å from the nearest site, which is one of Al.", "guest's nearest atoms' distances, Å": {"Al": [1.74, 1.86, 1.86], "Ru": [2.04]}, "guest's Bader charge, e": -1.69, "guest's Bader volume, Å³": 10.4, "quanta of the guest's vibrations, meV": [47, 54, 90], "relaxation volume, Å³": 9.8, "strain energy of the fixed cell, eV": 0.04, "atoms around the guest (x y z from it, Å)": "Al -0.50 0.00 -1.66; Al 1.05 -1.51 0.31; Al 1.05 1.51 0.31; Ru -0.64 0.00 1.94; Al -2.06 -1.56 0.31; Al -2.06 1.56 0.31; Al 2.60 0.00 -1.40; Ru 2.60 0.00 1.63; Ru 1.08 1.56 -2.68; Ru 1.08 -1.56 -2.68; Al -0.49 3.05 -1.33; Al -0.49 -3.05 -1.33; Ru -0.51 -3.05 1.54; Ru -0.51 3.05 1.54"}, "other low forms": [{"static energy over that form, eV": {"r²SCAN": 0.11, "r²SCAN+rVV10": 0.08, "PBEsol": 0.27, "RPBE": 0.32}, "in r²SCAN": {"form": "The guest lies 1.54 Å from the nearest site, which is one of Al.", "guest's nearest atoms' distances, Å": {"Al": [1.84, 1.84], "Ru": [2.2, 2.2, 2.2, 2.2]}, "guest's Bader charge, e": -1.44, "guest's Bader volume, Å³": 9.2, "quanta of the guest's vibrations, meV": [49, 49, 71], "relaxation volume, Å³": 7.5, "strain energy of the fixed cell, eV": 0.02, "atoms around the guest (x y z from it, Å)": "Al 1.84 0.00 0.00; Al -1.84 0.00 0.00; Ru 0.00 -1.55 -1.56; Ru 0.00 1.55 1.56; Ru 0.00 -1.55 1.56; Ru 0.00 1.55 -1.56; Al -1.60 0.00 -2.82; Al 1.60 0.00 -2.82; Al 1.60 0.00 2.82; Al -1.60 0.00 2.82; Al 1.58 3.10 0.00; Al -1.58 3.10 0.00; Al 1.58 -3.10 0.00; Al -1.58 -3.10 0.00"}}]}, "at the Al vacancy": {"site": "Al has 2 kinds of site, and its lowest vacancy found is on the Wyckoff site 4e with or without the guest.", "lone vacancy's formation energy, eV": {"r²SCAN": 3.29, "r²SCAN+rVV10": 3.36, "PBEsol": 3.15, "RPBE": 2.9}, "solution energy, with the making of the vacancy, eV": {"from O₂ gas": {"static": {"r²SCAN": 0.91, "r²SCAN+rVV10": 0.86, "PBEsol": 0.7, "RPBE": 1.05}, "with zero-point energies": {"r²SCAN": 0.94, "r²SCAN+rVV10": 0.89, "PBEsol": 0.72, "RPBE": 1.08}}, "from H₂O, leaving H₂": {"static": {"r²SCAN": 3.39, "r²SCAN+rVV10": 3.35, "PBEsol": 3.33, "RPBE": 3.42}, "with zero-point energies": {"r²SCAN": 3.17, "r²SCAN+rVV10": 3.12, "PBEsol": 3.11, "RPBE": 3.2}}}, "binding energy, eV": {"static": {"r²SCAN": 1.2, "r²SCAN+rVV10": 1.23, "PBEsol": 1.22, "RPBE": 1.08}, "with zero-point energies": {"r²SCAN": 1.22, "r²SCAN+rVV10": 1.25, "PBEsol": 1.24, "RPBE": 1.1}}, "agreement": "r²SCAN, r²SCAN+rVV10, PBEsol and RPBE put the static binding energy from 1.08 to 1.23 eV, a spread of 12% of r²SCAN's value.", "log₁₀ of the vacancies per host atom that would trap half of the guests": {"100 °C": {"r²SCAN": -16.9, "r²SCAN+rVV10": -17.3, "PBEsol": -17.2, "RPBE": -15.3}, "400 °C": {"r²SCAN": -9.6, "r²SCAN+rVV10": -9.8, "PBEsol": -9.8, "RPBE": -8.8}, "800 °C": {"r²SCAN": -6.2, "r²SCAN+rVV10": -6.4, "PBEsol": -6.4, "RPBE": -5.7}}, "in r²SCAN": {"form": "The guest lies 1.34 Å from the nearest site, which is one of Ru. Site with no atom of its own within 0.7 Å: Ru (1.3 Å from the guest). An atom of Ru (2.3 Å from the guest) stands on a site of Al.", "guest's nearest atoms' distances, Å": {"Al": [1.8, 1.97, 1.98, 1.98], "Ru": [2.26]}, "guest's Bader charge, e": -1.76, "guest's Bader volume, Å³": 11.9, "quanta of the guest's vibrations, meV": [44, 48, 65], "relaxation volume, Å³": 1.2, "strain energy of the fixed cell, eV": 0.0, "atoms around the guest (x y z from it, Å)": "Al -0.09 0.09 -1.80; Al 1.39 -1.39 0.15; Al 1.31 1.47 0.17; Al -1.47 -1.31 0.17; Ru -1.60 1.60 0.05; Ru 3.02 0.08 1.38; Ru -0.08 -3.02 1.38; Al -0.08 -2.97 -1.52; Al 2.97 0.08 -1.52; Al -0.09 3.08 -1.56; Al -3.08 0.09 -1.56; Ru -3.17 0.11 1.37; Ru -0.11 3.17 1.37"}}, "at the Ru vacancy": {"lone vacancy's formation energy, eV": {"r²SCAN": 2.67, "r²SCAN+rVV10": 2.72, "PBEsol": 2.42, "RPBE": 2.34}, "solution energy, with the making of the vacancy, eV": {"from O₂ gas": {"static": {"r²SCAN": -1.19, "r²SCAN+rVV10": -1.26, "PBEsol": -1.35, "RPBE": -0.88}, "with zero-point energies": {"r²SCAN": -1.17, "r²SCAN+rVV10": -1.23, "PBEsol": -1.32, "RPBE": -0.86}}, "from H₂O, leaving H₂": {"static": {"r²SCAN": 1.3, "r²SCAN+rVV10": 1.23, "PBEsol": 1.29, "RPBE": 1.48}, "with zero-point energies": {"r²SCAN": 1.07, "r²SCAN+rVV10": 1.0, "PBEsol": 1.06, "RPBE": 1.26}}}, "binding energy, eV": {"static": {"r²SCAN": 2.68, "r²SCAN+rVV10": 2.71, "PBEsol": 2.53, "RPBE": 2.45}, "with zero-point energies": {"r²SCAN": 2.7, "r²SCAN+rVV10": 2.74, "PBEsol": 2.56, "RPBE": 2.48}}, "agreement": "r²SCAN, r²SCAN+rVV10, PBEsol and RPBE put the static binding energy from 2.45 to 2.71 eV, a spread of 10% of r²SCAN's value.", "log₁₀ of the vacancies per host atom that would trap half of the guests": {"100 °C": {"r²SCAN": -36.4, "r²SCAN+rVV10": -36.9, "PBEsol": -34.5, "RPBE": -33.4}, "400 °C": {"r²SCAN": -20.2, "r²SCAN+rVV10": -20.5, "PBEsol": -19.1, "RPBE": -18.6}, "800 °C": {"r²SCAN": -12.7, "r²SCAN+rVV10": -12.9, "PBEsol": -12.1, "RPBE": -11.7}}, "in r²SCAN": {"form": "The guest lies 1.33 Å from the nearest site, which is one of Ru. Site with no atom of its own within 0.7 Å: Ru (1.3 Å from the guest).", "guest's nearest atoms' distances, Å": {"Al": [1.8, 2.03, 2.03, 2.03, 2.03]}, "guest's Bader charge, e": -1.87, "guest's Bader volume, Å³": 12.6, "quanta of the guest's vibrations, meV": [38, 38, 66], "relaxation volume, Å³": 0.7, "strain energy of the fixed cell, eV": 0.0, "atoms around the guest (x y z from it, Å)": "Al 0.00 0.00 1.80; Al 1.43 -1.43 -0.17; Al -1.43 -1.43 -0.17; Al 1.43 1.43 -0.17; Al -1.43 1.43 -0.17; Ru 3.10 0.00 -1.37; Ru -3.10 0.00 -1.37; Ru 0.00 -3.10 -1.37; Ru 0.00 3.10 -1.37; Al 0.00 3.03 1.52; Al -3.03 0.00 1.52; Al 3.03 0.00 1.52; Al 0.00 -3.03 1.52"}}}, "run_times": ["a perfect crystal, relaxed in r²SCAN in VASP, 4 runs (1 to 5 atoms): 50 to 1,360 s each on 32 vCPUs (AMD EPYC).", "a perfect crystal, relaxed in PBEsol in VASP, 3 runs (1 to 5 atoms): 27 to 375 s each on 32 vCPUs (AMD EPYC).", "a perfect crystal, relaxed in RPBE in VASP, 3 runs (1 to 5 atoms): 27 to 685 s each on 32 vCPUs (AMD EPYC).", "a perfect crystal, relaxed in r²SCAN+rVV10 in VASP, 3 runs (1 to 5 atoms): 52 to 811 s each on 32 vCPUs (AMD EPYC, Intel Xeon).", "a reference gas, relaxed in r²SCAN in VASP, with its vibrations, 3 runs (2 to 3 atoms): 197 to 478 s each on 16 vCPUs (AMD EPYC).", "a reference gas, relaxed in PBEsol in VASP, with its vibrations, 3 runs (2 to 3 atoms): 195 to 297 s each on 16 vCPUs (AMD EPYC, Intel Xeon).", "a reference gas, relaxed in RPBE in VASP, with its vibrations, 3 runs (2 to 3 atoms): 90 to 297 s each on 16 vCPUs (AMD EPYC, Intel Xeon).", "a reference gas, relaxed in r²SCAN+rVV10 in VASP, with its vibrations, 3 runs (2 to 3 atoms): 550 to 1,077 s each on 16 vCPUs (AMD EPYC).", "single points in r²SCAN and r²SCAN+rVV10 in VASP, with Bader charges by critic2, and r²SCAN's levels on the fine mesh, 11 runs (124 to 126 atoms): 1,997 to 8,078 s each on 32 vCPUs (AMD EPYC, Intel Xeon).", "a PBEsol single point in VASP, on the coarse mesh, 11 runs (124 to 126 atoms): 534 to 1,107 s each on 16 vCPUs (AMD EPYC, Intel Xeon).", "a RPBE single point in VASP, on the coarse mesh, 11 runs (124 to 126 atoms): 545 to 1,631 s each on 16 vCPUs (AMD EPYC, Intel Xeon).", "a search for forms and paths with the learned potential PET-MAD-S 1.6, which only proposes structures (126 atoms): 1,694 s on 8 vCPUs (AMD EPYC).", "a search for forms and paths with the learned potential PET-OMat-S 1.0, which only proposes structures (126 atoms): 1,613 s on 8 vCPUs (Intel Xeon).", "the choice of the next runs, with any further paths from the learned potential PET-MAD-S 1.6, 6 runs: 2 to 3 s each on 4 vCPUs (AMD EPYC, Intel Xeon).", "a r²SCAN single point in VASP, to screen a proposed structure, 35 runs (124 to 126 atoms): 439 to 2,028 s each on 16 vCPUs (AMD EPYC, Intel Xeon).", "a r²SCAN relaxation in VASP, with the guest's force constants, 9 runs (125 to 126 atoms): 1,979 to 9,617 s each on 32 vCPUs (AMD EPYC, Intel Xeon).", "a r²SCAN search for a saddle in VASP, with the guest's force constants and a descent to its ends, 6 runs (126 atoms): 1,979 to 8,533 s each on 32 vCPUs (AMD EPYC, Intel Xeon).", "PBEsol single points in VASP, with and without spin, 4 runs (125 to 126 atoms): 1,122 to 1,798 s each on 16 vCPUs (AMD EPYC, Intel Xeon).", "a search for single sites' forms with the learned potential PET-MAD-S 1.6, which only proposes structures, 2 runs (124 atoms): 373 to 546 s each on 4 vCPUs (AMD EPYC).", "a search for single sites' forms with the learned potential PET-OMat-S 1.0, which only proposes structures, 2 runs (124 atoms): 271 to 340 s each on 4 vCPUs (AMD EPYC).", "a r²SCAN relaxation in VASP, 3 runs (124 atoms): 877 to 1,024 s each on 32 vCPUs (AMD EPYC).", "a search for the guest's forms at a vacancy with the learned potential PET-MAD-S 1.6, which only proposes structures, 4 runs (125 atoms): 199 to 436 s each on 8 vCPUs (AMD EPYC).", "a search for the guest's forms at a vacancy with the learned potential PET-OMat-S 1.0, which only proposes structures, 2 runs (125 atoms): 202 to 229 s each on 8 vCPUs (AMD EPYC)."]}